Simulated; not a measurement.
{"formula": "Ba2Al2Bi3", "space_group": "C2/m", "property": "relaxed structure and formation energy", "method": {"name": "r²SCAN+rVV10", "program": "our DFT code"}, "notes": ["The hull is built from a list of measured and predicted phases of these elements, in the same method. Most of those were relaxed by a learned potential and then loosely by DFT, which in a few left the potential's cell as it was.", "Without spin–orbit coupling, which lowers free atoms of Tl, Pb, Bi and Po, the cohesive energy is too high.", "The states at the Fermi level are averaged over about 0.1 eV.", "A label such as Ba1 counts that element's sites, in the structure's order.", "The formation energy is relative to bcc Ba, fcc Al and rhombohedral Bi.", "Our list of phases has no other structure of this formula, so none was compared."], "structure": {"cell": {"a": 17.49, "b": 4.709, "c": 15.136, "beta": 128.29}, "sites": [["Ba", "4i", 0.1059, 0, 0.3506], ["Ba", "4i", 0.1368, 0, 0.0403], ["Al", "4i", 0.2394, 0, 0.6978], ["Al", "4i", 0.4293, 0, 0.3324], ["Bi", "4i", 0.1543, 0, 0.8078], ["Bi", "4i", 0.3509, 0, 0.4457], ["Bi", "4i", 0.4374, 0, 0.8446]], "relaxed_in": "r²SCAN+rVV10", "before_relaxation": {"source": "a guess, made by putting other elements into a known structure and scaling its cell", "space_group": "C2/m", "cell": {"a": 17.45, "b": 4.905, "c": 14.614, "beta": 126.61}, "sites": [["Ba", "4i", 0.0985, 0, 0.3357], ["Ba", "4i", 0.1476, 0, 0.0499], ["Al", "4i", 0.2423, 0, 0.6883], ["Al", "4i", 0.432, 0, 0.3336], ["Bi", "4i", 0.1578, 0, 0.8149], ["Bi", "4i", 0.3492, 0, 0.4609], ["Bi", "4i", 0.4505, 0, 0.8679]]}}, "values": {"formation_energy_eV_per_atom": -0.596, "energy_above_hull_meV_per_atom": 89, "cohesive_energy_eV_per_atom": 3.39, "band_gap_eV": 0.0, "states_at_fermi_level_per_eV_per_atom": 0.21, "unenhanced_sommerfeld_coefficient_mJ_per_K2_per_mol_of_atoms": 0.5, "density_g_per_cm3": 6.49, "volume_Å3_per_atom": 34.94, "magnetic_order": "none", "formation_energy_with_spin_orbit_eV_per_atom": -0.577, "band_gap_with_spin_orbit_eV": 0.0, "states_at_fermi_level_with_spin_orbit_per_eV_per_atom": 0.18, "dimensions_of_bonding": 3, "is_polar": false, "nearest_neighbours_Å": {"Al–Bi": 2.72, "Ba–Bi": 3.47}, "neighbours": {"Ba1": "6 Bi at 3.47 to 3.60 Å and 4 Al (2 at 3.76 and 2 at 3.98 Å)", "Ba2": "7 Bi at 3.61 to 3.72 Å and 2 Al at 3.91 Å", "Al1": "4 Bi (1 at 2.72, 1 at 2.84 and 2 at 2.92 Å), 2 Al at 3.57 Å and 4 Ba (2 at 3.91 and 2 at 3.98 Å)", "Al2": "4 Bi (1 at 2.78, 2 at 2.89 and 1 at 3.17 Å), 2 Al at 3.57 Å and 2 Ba at 3.76 Å", "Bi1": "3 Al (1 at 2.84 and 2 at 2.89 Å) and 4 Ba (1 at 3.60, 2 at 3.71 and 1 at 3.72 Å)", "Bi2": "4 Al (1 at 2.78, 2 at 2.92 and 1 at 3.17 Å) and 3 Ba (2 at 3.57 and 1 at 3.58 Å)", "Bi3": "1 Al at 2.72 Å and 6 Ba (2 at 3.47, 2 at 3.61 and 2 at 3.70 Å)"}, "shortest_distances_of_other_pairs_Å": {"Bi–Bi": 3.76}, "lowest_mixture_of_other_formulas": [{"formula": "Ba7Al4Bi9", "space_group": "Pmmn", "share_of_atoms": 0.571, "formation_energy_eV_per_atom": -0.831, "structure_is_by_analogy": true}, {"formula": "BaBi2", "space_group": "P2_1/m", "share_of_atoms": 0.257, "formation_energy_eV_per_atom": -0.817, "structure_is_by_analogy": true}, {"formula": "Al", "share_of_atoms": 0.171}], "energy_above_that_mixture_meV_per_atom": 89}, "notes_on_the_results": {"notes": ["DFT reaches this structure both by itself and after a learned potential has taken the relaxation's first steps. No distortion of lower symmetry was looked for, except any that an order of spins or orbitals brings, so the crystal may be unstable against one.", "The values with spin–orbit coupling rest on a further run, with no atom moved. All the others leave it out. In our tests on six compounds, our DFT code and VASP differed by 0.01 eV per atom on average in the coupling's effect on the formation energy. The coupling's change in the states at the Fermi level is only rough, above all near a band's edge, since its tetrahedra aren't corrected for the bands' curvature.", "No moments survive from a start with parallel spins.", "It has no gap, as the valence and conduction bands overlap, by at least 0.55 eV.", "With spin–orbit coupling it has no gap, as the valence and conduction bands overlap by at least 0.50 eV. Without it there is none, as they overlap by at least 0.55 eV. The two overlaps come from different k-points, so a change in them needn't all be the coupling's."], "on_the_method": {"known_error": "On compounds with a large volume per atom in our tests, it missed measured formation enthalpies by 0.06 eV per atom and volumes by 1.7% on average. Its competing phases and elements may have used any of our builds. Put on one zero, their energies agreed within 0.13 meV per atom in nine of ten, but about one magnetic run in fifty ended in another state."}}, "run_times": {"relaxation_and_ground_state": ["The learned potential PET-MAD, first guess at the structure, which DFT may not use (14 atoms): 13 s on 4 vCPUs (AMD EPYC).", "Our DFT code, r²SCAN+rVV10 single point, 2 runs (14 atoms, 20 k-points, spin-polarised): 19 to 26 s each on 4 vCPUs (AMD EPYC).", "Our DFT code, r²SCAN+rVV10 single point, 3 runs (14 atoms): from 9 s (80 k-points, light settings) to 15 s (80 k-points, spin-polarised, light settings) on 16 vCPUs (AMD EPYC), summing to 39 s.", "Our DFT code, r²SCAN+rVV10 relaxation, 2 runs (14 atoms): 15 s (36 k-points, 6 steps) and 34 s (108 k-points, 11 steps) on 16 vCPUs (AMD EPYC).", "Our DFT code, r²SCAN+rVV10 single point with band energies, 2 runs (14 atoms, 108 k-points): 14 s (bands at 24 k-points) and 23 s (bands at 156 k-points) on 16 vCPUs (AMD EPYC).", "Our DFT code, r²SCAN+rVV10 single point with density of states (14 atoms, 48 k-points, 384-point k-mesh for the density of states): 22 s on 16 vCPUs (AMD EPYC).", "Our DFT code, r²SCAN+rVV10+SOC single point with density of states (14 atoms, 48 k-points, 384-point k-mesh for the density of states): 65 s on 16 vCPUs (AMD EPYC).", "Our DFT code, r²SCAN+rVV10+SOC single point with band energies (14 atoms, 48 k-points, bands at 12 k-points): 25 s on 16 vCPUs (AMD EPYC).", "Together these used 67 vCPU-minutes."]}}